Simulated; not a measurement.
{"formula": "NaTlP2O7", "space_group": "P-1", "property": "orbital make-up of the electronic states", "method": {"name": "r²SCAN, with Löwdin's projections of the states", "program": "our DFT code", "known_error": "In our tests on 61 crystals, our DFT code and VASP agreed within 0.05 eV on a centre and 1 point on a share nine times in ten, but another choice of orbitals often changes a share by 10 to 60% of itself, and typically moves a centre by 0.1 eV, or by 0.3 for an early metal's d and 0.7 for a metal's p."}, "notes": ["Our DFT code projects the states on free atoms' orbitals, made orthogonal by Löwdin's method, and our own script averages over energy, so counts and shares are approximate.", "A shell's centre is the mean energy of the middle 80% of its filled states, over all its element's atoms, and its marks are the means around their 10% and 90% points. Its count includes its share of the bonds, so a formally empty shell has one too.", "What a shell has below the lowest energy that is counted, as in the 2s bands of N, O and F, is left out, so its count can be short.", "Energies are from the valence-band top, and states are counted down to −12 eV, or −17 for Tl 6s. A shell may have gaps between its marks, so its centre is a mean and needn't be a level. Weight in a distant band can pull a mark far out, and the centre too.", "The shares of the highest filled and the lowest empty state are means over any states that are degenerate with them. Those within 0.3 eV can differ, since a flatter band nearby can outweigh that state.", "The rest of the states lies in shells that aren't named, such as most elements' outer s, or in no orbital, as between the atoms. Most metals' empty p shells aren't projected on, so their neighbours' counts and shares take in part of that weight.", "These states are calculated without spin–orbit coupling, which would split Tl 6p.", "The remaining notes are on the crystal's structure and ground state.", "The gap in r²SCAN is typically 20 to 30% too narrow, by our tests."], "values": {"filled_shells": {"Tl 6s": {"electrons_per_atom": 0.7, "centre_eV": -6.14, "lower_mark_eV": -7.9, "upper_mark_eV": -2.4}, "Tl 6p": {"electrons_per_atom": 0.7, "centre_eV": -4.36, "lower_mark_eV": -6.8, "upper_mark_eV": -1.8}, "P 3p": {"electrons_per_atom": 1.1, "centre_eV": -5.18, "lower_mark_eV": -9.4, "upper_mark_eV": -2.3}, "O 2p": {"electrons_per_atom": 5.0, "centre_eV": -2.72, "lower_mark_eV": -6.8, "upper_mark_eV": -0.5}}, "shares_within_0.3_eV_of_the_valence_band_top_percent": {"O 2p": 97, "P 3p": 1, "the rest": 2}, "shares_within_0.3_eV_of_the_conduction_band_bottom_percent": {"Tl 6s": 49, "O 2p": 22, "P 3p": 3, "Tl 6p": 1, "the rest": 25}, "shares_of_the_highest_filled_state_percent": {"O 2p": 97, "the rest": 2}, "shares_of_the_lowest_empty_state_percent": {"Tl 6s": 48, "O 2p": 20, "P 3p": 3, "the rest": 29}}, "structure": {"cell": {"a": 6.643, "b": 6.653, "c": 6.928, "alpha": 65.78, "beta": 84.72, "gamma": 82.38}, "sites": [["Na", "2i", 0.12, 0.202, 0.3241], ["Tl", "2i", 0.3347, 0.3989, 0.7385], ["P", "2i", 0.1453, 0.7205, 0.2493], ["P", "2i", 0.3816, 0.8568, 0.8337], ["O", "2i", 0.0002, 0.5884, 0.1999], ["O", "2i", 0.0505, 0.8639, 0.3561], ["O", "2i", 0.2439, 0.8809, 0.028], ["O", "2i", 0.2723, 0.7311, 0.7429], ["O", "2i", 0.3262, 0.5525, 0.3677], ["O", "2i", 0.3971, 0.0955, 0.677], ["O", "2i", 0.4118, 0.2622, 0.08]], "relaxed_in": "r²SCAN", "starting_structure": "a guess, made by putting other elements into another crystal's structure, and relaxing or resizing it with learned potentials"}, "ground_state": {"method": "r²SCAN", "program": "our DFT code", "energy_above_hull_meV_per_atom": 0, "magnetic_order": "none"}, "run_times": {"this_property": ["Our DFT code, r²SCAN single point with density of states (22 atoms, 4×4×4 k-mesh, 9×9×9 k-mesh for the density of states): 84 s on 16 vCPUs (Intel Xeon)."]}}